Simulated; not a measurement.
{"formula": "Ba4Ir3NbO12", "space_group": "R-3m", "property": "lattice thermal conductivity", "of": {"temperature_K": 300}, "method": {"name": "the phonons' Boltzmann equation with three-phonon, four-phonon and isotope scattering, and wave-like tunnelling between branches, on forces from r²SCAN", "program": "The DFT code, phono3py 4.13 and FourPhonon 1.3, with our own scripts for the force constants", "known_error": "In our test of r²SCAN near 300 K on 44 crystals that are bonded in three dimensions, it lay typically 13% above single crystals' measured values and 50% above polycrystals', and one in ten was off by a factor of 2."}, "notes": ["The crystal is taken as perfectly ordered, and any mixing of its elements on one kind of site, as in a solid solution, would usually lower the conductivity, and greatly if their masses differ widely.", "The conductivity is a mean over directions, for the perfect lattice as it is at 0 K, whether or not that survives to this temperature.", "The force constants were fitted to the forces in 70 randomly displaced supercells, without the long-range forces of Born charges, for which the crystal's gap in r²SCAN is too narrow.", "The strongest bonds set the cubic forces' share, which says little of a loosely held atom.", "The carriers' medians are weighted by the heat that each mode carries, and that of the free path needn't be the product of the other two. These medians follow whichever modes still carry the heat, so more scattering can raise them.", "Branches are counted from the lowest at each wavevector.", "The phonons' mesh has 441 wavevectors, and a listed mode's share of the heat is that of all its equivalent wavevectors together. The modes nearest Γ also stand for the longer waves that the mesh misses, so their shares, and those of the lowest frequencies, depend on the mesh.", "Tunnelling between branches is in the conductivity, and is left out of the shares of the heat and of the medians.", "An element's sites are numbered in the order in which the structure lists them.", "Wavevectors q are in the reciprocal axes of the conventional cell.", "The values leave out spin–orbit coupling."], "caution": "The crystal's structure or ground state is in some doubt; see the notes after the results.", "values": {"conductivity_W_per_m_K": 4.4, "conductivity_by_axis_W_per_m_K": {"a": 3.9, "b": 3.9, "c": 5.2}, "isotopically_pure_conductivity_W_per_m_K": 4.4, "conductivity_in_100_nm_grains_W_per_m_K": 3.4, "conductivity_by_axis_within_one_100_nm_grain_W_per_m_K": {"a": 3.0, "b": 3.0, "c": 4.2}, "frequency_below_which_heat_is_carried_in_100_nm_grains_cm-1": {"50%": 73, "90%": 259}, "percent_of_heat_by_the_lowest_three_branches_in_100_nm_grains": 46, "lattice_thermal_diffusivity_mm2_per_s": 1.8, "isochoric_heat_capacity_MJ_per_m3_K": 2.41, "heat_carriers": {"median_free_path_nm": 21, "median_speed_km_per_s": 2.3, "median_lifetime_ps": 9.3, "percent_of_heat_capacity_that_carries_half_the_heat": 1.6}, "frequency_below_which_heat_is_carried_cm-1": {"50%": 60, "90%": 225}, "percent_of_heat_by_frequency_cm-1": {"0 to 50": 35, "50 to 100": 34, "100 to 150": 11, "150 to 200": 7, "200 to 250": 5, "250 to 300": 2, "300 to 350": 2, "over 350": 3}, "percent_of_heat_by_branch": {"1": 18, "2": 20, "3": 18, "4": 4, "5": 5, "6": 1, "7 to 60": 34}, "modes_that_carry_the_most_heat": [{"branch": 3, "at": "q = (1/7, 0, 0)", "equivalent_wavevectors": 6, "frequency_cm-1": 47, "speed_km_per_s": 4.6, "lifetime_ps": 18, "percent_of_heat": 4.1}, {"branch": 3, "at": "q = (0, 0, 1/3)", "equivalent_wavevectors": 2, "frequency_cm-1": 22, "speed_km_per_s": 5.6, "lifetime_ps": 85, "percent_of_heat": 3.2}, {"branch": 3, "at": "q = (0, 1/7, 1/3)", "equivalent_wavevectors": 6, "frequency_cm-1": 51, "speed_km_per_s": 4.5, "lifetime_ps": 15, "percent_of_heat": 3.0}, {"branch": 2, "at": "q = (1/7, 0, 0)", "equivalent_wavevectors": 6, "frequency_cm-1": 27, "speed_km_per_s": 2.7, "lifetime_ps": 32, "percent_of_heat": 2.6}, {"branch": 3, "at": "q = (1/7, 0, 1/3)", "equivalent_wavevectors": 6, "frequency_cm-1": 50, "speed_km_per_s": 4.5, "lifetime_ps": 13, "percent_of_heat": 2.5}, {"branch": 2, "at": "q = (1/7, 0, 1/3)", "equivalent_wavevectors": 6, "frequency_cm-1": 28, "speed_km_per_s": 2.7, "lifetime_ps": 29, "percent_of_heat": 2.0}, {"branch": 1, "at": "q = (0, 1/7, 1/3)", "equivalent_wavevectors": 6, "frequency_cm-1": 27, "speed_km_per_s": 2.8, "lifetime_ps": 26, "percent_of_heat": 2.0}, {"branch": 1, "at": "q = (1/7, 0, 1/3)", "equivalent_wavevectors": 6, "frequency_cm-1": 27, "speed_km_per_s": 2.9, "lifetime_ps": 25, "percent_of_heat": 1.9}], "heat_capacity_weighted_anharmonic_linewidth_percent_of_frequency": 1.4, "cubic_forces_at_classical_thermal_displacements_percent_of_harmonic": 15, "four_phonon_percent_of_heat_carrying_phonons_scattering": 10, "tunnelling_percent_of_conductivity": 8}, "structure": {"cell": {"a": 5.784, "c": 28.605}, "sites": [["Ba", "6c", 0, 0, 0.2143], ["Ba", "6c", 0, 0, 0.3707], ["Ir", "3a", 0, 0, 0], ["Ir", "6c", 0, 0, 0.0877], ["Nb", "3b", 0, 0, 0.5], ["O", "18h", 0.1599, 0.8401, 0.9563], ["O", "18h", 0.1637, 0.8363, 0.5394]], "relaxed_in": "r²SCAN", "starting_structure": "a guess, made by putting other elements into another crystal's structure, and relaxing or resizing it with learned potentials"}, "ground_state": {"method": "r²SCAN", "program": "dft", "energy_above_hull_meV_per_atom": 0, "magnetic_order": "none"}, "notes_on_the_results": {"notes": ["The conductivity would be 11% higher without four-phonon scattering, and unchanged in the relaxation-time approximation.", "Our own correction for the longest sound waves, which phono3py's mesh samples poorly, gives 8% of the conductivity.", "The grains' walls are taken to scatter every phonon. The conductivity in grains includes 0.34 W/(m K) of tunnelling, which was calculated again with the walls' scattering added to the modes' widths. The values by axis within one grain include tunnelling.", "Tunnelling isn't calculated again for the mean values without four-phonon scattering and with one isotope of each element, but is held at 0.34 W/(m K).", "By the fitted force constants, the lowest optical mode at Γ is 79 cm⁻¹, moving the atoms mostly perpendicular to c, with 49% of its kinetic energy on Ba (33% on Ba1 and 16% on Ba2), 29% on Ir (29% on Ir2) and 22% on O (19% on O2); and the lowest mode of the waves that double the cell, at q = (0, 0, 3/2), is 38 cm⁻¹, moving the atoms mostly perpendicular to c, with 36% of its kinetic energy on Ir (36% on Ir2), 34% on Ba (30% on Ba1), 17% on O (13% on O2) and 13% on Nb. Under 40 cm⁻¹ the fit can be off by tens of cm⁻¹, and can hide a weak instability. A mode can be low because its atoms are heavy, so these shares needn't show which atom is held most loosely.", "A separate calculation of its harmonic spectrum, by frozen waves, found no imaginary mode at its own wavevectors.", "The remaining notes are on the crystal's structure and ground state.", "In r²SCAN, a gap as narrow as this crystal's is often half the real one, or less."]}, "run_times": {"this_property": ["Drawing of randomly displaced supercells: 2 s on 4 vCPUs (AMD EPYC).", "r²SCAN single point, 74 runs: from 16 s (60 atoms, 3×3×3 k-mesh) to 2.2 min (100 atoms, 48 k-points) on 16 vCPUs (AMD EPYC), summing to 60 min.", "phono3py and FourPhonon, phonon Boltzmann transport with three-phonon scattering and randomly sampled four-phonon processes, after a fit of force constants to given forces (20 atoms, 441 three-phonon q-points): 6.3 min on 16 vCPUs (AMD EPYC).", "Together these used 18 vCPU-hours."]}}